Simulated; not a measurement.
{"series": "Thermal ALD from Ti(N(CH3)2)2Cl2 and SiH3CH3", "what_changes": "the film or its face", "about": "These values are gathered from the members' own records, and the series may have further members that aren't given here. A pair of members is compared in the methods that have both. The methods disagree on it if two put it in opposite orders, each by more than any stated margin, and it's otherwise too close to tell if one is within that margin. Signs are counted likewise. A percentage is null where the mean size is within the margin. Agreement between methods doesn't show that they're right.", "quantities": [{"quantity": "the lowest temperature at which the precursor by itself goes on depositing its metal, or a carbide, nitride, oxide or phosphide of it, in K", "methods_and_checks": ["Our own mean-field simulations of thermal ALD on one face of the film, every 25 °C from 50 to 650 °C, with rate constants from plane-wave DFT: rev-vdW-DF2's structures and vibrations, and each functional's single points. Doses are 10 Pa of the precursor for 2 s and 100 Pa of each co-reactant for 10 s. optB88-vdW is close kin to rev-vdW-DF2, and RPBE has no dispersion, which can give a molecule a false barrier to landing. The model has only the film's own surface and buries free carbon only where a quantity says so, so it can miss the decomposition that ends a real window. It assumes that by-products never return, so that an uphill cycle can run, that a dose of Si or B limits itself, and that just one layer of a compound film can react in a cycle, and mixes freely. It also assumes that H and a co-reactant's own species don't crowd the precursor's, though in DFT's layers they do. Many windows rest on that, so a note gives rev-vdW-DF2's value with shared crowding where it differs. Each cycle has its own list of steps, whose choice can change a carbon-bearing precursor's growth hundreds of times, and decide whether there is any. A full layer can jam, since a step's products need their whole size in it, which can give a false lack of growth. Growth can be very sensitive to those sizes: making one residue 7% smaller cut one cycle's a hundredfold, and giving fragments that differ only in H their own sizes, in place of one, moved some onsets by over 200 K, in several functionals alike. Growth counts as the film's where it's near its composition, the precursor doesn't go on depositing with its residues, and no one foreign solid stays favoured, with over one atom a nm² of its foreign elements on the face, through all the doses (in unlimited growth, the precursor's) of the last cycle, or of most of the last ones where they swing. One usually is after some dose, so a real film may be impure. Growth doesn't count as self-limited where a longer dose of the precursor, or of a co-reactant with Al or Zn, was found to raise the deposit steeply, to several layers. All four functionals put every checked deposition from a halide, a carbonyl or RuO4 too far uphill, by about half of its enthalpy's mean size, so a lack of growth, or etching, may be false even where they agree. This model missed our pass mark against published processes (70% of each outcome right, and temperatures within 50 K, better than guessing their median and 75% in order). So did an earlier version, whose cases guided its changes. It ran at its own doses, on flat faces, and is fitted to no case, but wasn't built blind to any. Growth counted, self-limited or not, at any temperature that the paper tried, unless one foreign solid stayed favoured. The figures are rev-vdW-DF2's. Its new cases are too few for a pass. Of 6 processes that grew the metal, it grew it in 3, but all of those are just old cases with one more dose. In 6 that grew an oxide or a nitride, it grew no metal, but nothing else either. For 7 precursors, its temperatures of decomposition were a mean 219 K from the published ones (42% of the absolute temperature; +162 K with its sign), or 120 K (23%; +40 K) if their carbon can become graphite, against 85 K for guessing their median. Many of the published ones are only upper bounds, and one is disputed. On the old cases, which are no test of the changes, it grew the metal in 19 of the 24 that did (RPBE in 4, and rev-vdW-DF2 in 2 if every adsorbate crowds every other), and wrongly in 3 of the 11 that didn't. It was off by 78 K (16%; +58 K) in 18 lowest reported temperatures of growth, against 47 K for guessing, and by 267 K (50%; +255 K) in 8 of decomposition, or 126 K (24%; +37 K) with graphite, against 86 K. Temperatures outside 50 to 650 °C count as those ends, and without graphite 9 of the 15 precursors didn't decompose below 650 °C. Most of the processes that grew the metal burn the ligands of Ru, Rh or Ir, and none confirms the model's growth from a chloride, or of a silicide or an aluminide. The model also missed our pass mark on published processes for Co, Cu, Ni, Pt, W and four nitrides, with no silicide or aluminide among them. They were listed beforehand, but the model was then changed after runs on closely related cycles, and a few weren't calculated. In rev-vdW-DF2 it grew the metal in 13 of 15 that did (7 if every adsorbate crowds every other, and 4 in RPBE), though two of those were only a Cu precursor's own decomposition. The count stayed at 13 until more of nitrogen's steps were added, which made it 14, but that came after these results had been seen, so the gain is no test. It grew the metal in just 2 of 12 more that had been set aside as poorer tests. It grew a conducting nitride in 2 of 10 that did, and only from 450 °C. Of 28 that gave an oxide, another nitride or nothing, it wrongly grew the conductor in 11 (4 with that crowding), and nothing in 14. With O₂ or O₃ as the only co-reactant, all 12 processes of Co, Cu, Ni and W really gave oxides, but it gave the metal in 7. It was off by a mean 122 K (23% of the absolute temperature; +89 K with its sign) in 11 lowest reported temperatures of growth, most of all on the nitrides, against 79 K for guessing their median. In 11 temperatures of decomposition, many only bounds and none on Cu or Ni, it was off by 264 K (51%; +264 K), or 135 K (26%; +84 K) with graphite, against 66 K. Those figures count as 650 °C the 2 that didn't grow below that, and the 7 that didn't decompose (1 with graphite)."], "members": [{"member": "C49-TiSi₂(021)", "note": "No temperature can be given in RPBE. With shared crowding, 798 K. Any metal from the precursor by itself grows at this compound face's rates, though it would soon cover the face, so such growth may be false. The precursor's carbon has no sink in the model's main runs, so any that stays shuts the face, and limits the growth by assumption. A lack of deposition by the precursor alone, or a window's upper end, is therefore no sign that it's stable. In the other limit, if its carbon can also become graphite with no barrier, which may be too easy, the precursor alone first goes on depositing at 175 °C in rev-vdW-DF2. Only bare C atoms and chains become graphite, so any other fragments can jam the face, and delay that by over 100 K.", "rev-vdW-DF2": 548.0, "r²SCAN+rVV10": 598.0, "optB88-vdW": 548.0}, {"member": "C54-TiSi₂(111)", "note": "No temperature can be given in RPBE. Any metal from the precursor by itself grows at this compound face's rates, though it would soon cover the face, so such growth may be false. The precursor's carbon has no sink in the model's main runs, so any that stays shuts the face, and limits the growth by assumption. A lack of deposition by the precursor alone, or a window's upper end, is therefore no sign that it's stable. In the other limit, if its carbon can also become graphite with no barrier, which may be too easy, the precursor alone first goes on depositing at 225 °C in rev-vdW-DF2. Only bare C atoms and chains become graphite, so any other fragments can jam the face, and delay that by over 100 K.", "rev-vdW-DF2": 523.0, "r²SCAN+rVV10": 573.0, "optB88-vdW": 548.0}, {"member": "C54-TiSi₂(131)", "note": "No temperature can be given in RPBE. With shared crowding, 823 K. Any metal from the precursor by itself grows at this compound face's rates, though it would soon cover the face, so such growth may be false. The precursor's carbon has no sink in the model's main runs, so any that stays shuts the face, and limits the growth by assumption. A lack of deposition by the precursor alone, or a window's upper end, is therefore no sign that it's stable. In the other limit, if its carbon can also become graphite with no barrier, which may be too easy, the precursor alone first goes on depositing at 500 °C in rev-vdW-DF2. Only bare C atoms and chains become graphite, so any other fragments can jam the face, and delay that by over 100 K.", "rev-vdW-DF2": 773.0, "r²SCAN+rVV10": 848.0, "optB88-vdW": 823.0}, {"member": "Ti₅Si₃(0001)", "note": "With shared crowding, 598 K. Any metal from the precursor by itself grows at this compound face's rates, though it would soon cover the face, so such growth may be false. The precursor's carbon has no sink in the model's main runs, so any that stays shuts the face, and limits the growth by assumption. A lack of deposition by the precursor alone, or a window's upper end, is therefore no sign that it's stable. In the other limit, if its carbon can also become graphite with no barrier, which may be too easy, the precursor alone first goes on depositing at 300 °C in rev-vdW-DF2. Only bare C atoms and chains become graphite, so any other fragments can jam the face, and delay that by over 100 K. Near or below the simulated amounts of C*, DFT's layers rebuild the face or react, so their saturation is unsure, and a real face may go on reacting.", "rev-vdW-DF2": 573.0, "r²SCAN+rVV10": 623.0, "optB88-vdW": 598.0, "RPBE": 673.0}], "agreement": {"margin": 25.0, "all methods but RPBE": {"on_each_member's_sign": {"agree": 4, "disagree": 0}, "on_each_pair's_order": {"agree": 4, "disagree": 0, "too_close_to_tell": 2}}, "all methods": {"on_each_member's_sign": {"agree": 4, "disagree": 0}, "on_each_pair's_order": {"agree": 4, "disagree": 0, "too_close_to_tell": 2}}, "r²SCAN+rVV10 against rev-vdW-DF2": {"on_each_member's_sign": {"agree": 4, "disagree": 0}, "on_each_pair's_order": {"agree": 4, "disagree": 0, "too_close_to_tell": 2}, "mean_difference": 56.2, "mean_absolute_difference_as_percent_of_the_mean_size": 9.3, "mean_absolute_difference_in_changes_between_members_as_percent_of_their_mean_size": 9.7}, "optB88-vdW against rev-vdW-DF2": {"on_each_member's_sign": {"agree": 4, "disagree": 0}, "on_each_pair's_order": {"agree": 4, "disagree": 0, "too_close_to_tell": 2}, "mean_difference": 25.0, "mean_absolute_difference_as_percent_of_the_mean_size": 4.1, "mean_absolute_difference_in_changes_between_members_as_percent_of_their_mean_size": 19.4}}}, {"quantity": "the lowest temperature at which one dose of the precursor by itself leaves a C atom a nm² in broken ligands, in K", "methods_and_checks": ["Our own mean-field simulations of thermal ALD on one face of the film, every 25 °C from 50 to 650 °C, with rate constants from plane-wave DFT: rev-vdW-DF2's structures and vibrations, and each functional's single points. Doses are 10 Pa of the precursor for 2 s and 100 Pa of each co-reactant for 10 s. optB88-vdW is close kin to rev-vdW-DF2, and RPBE has no dispersion, which can give a molecule a false barrier to landing. The model has only the film's own surface and buries free carbon only where a quantity says so, so it can miss the decomposition that ends a real window. It assumes that by-products never return, so that an uphill cycle can run, that a dose of Si or B limits itself, and that just one layer of a compound film can react in a cycle, and mixes freely. It also assumes that H and a co-reactant's own species don't crowd the precursor's, though in DFT's layers they do. Many windows rest on that, so a note gives rev-vdW-DF2's value with shared crowding where it differs. Each cycle has its own list of steps, whose choice can change a carbon-bearing precursor's growth hundreds of times, and decide whether there is any. A full layer can jam, since a step's products need their whole size in it, which can give a false lack of growth. Growth can be very sensitive to those sizes: making one residue 7% smaller cut one cycle's a hundredfold, and giving fragments that differ only in H their own sizes, in place of one, moved some onsets by over 200 K, in several functionals alike. Growth counts as the film's where it's near its composition, the precursor doesn't go on depositing with its residues, and no one foreign solid stays favoured, with over one atom a nm² of its foreign elements on the face, through all the doses (in unlimited growth, the precursor's) of the last cycle, or of most of the last ones where they swing. One usually is after some dose, so a real film may be impure. Growth doesn't count as self-limited where a longer dose of the precursor, or of a co-reactant with Al or Zn, was found to raise the deposit steeply, to several layers. All four functionals put every checked deposition from a halide, a carbonyl or RuO4 too far uphill, by about half of its enthalpy's mean size, so a lack of growth, or etching, may be false even where they agree. This model missed our pass mark against published processes (70% of each outcome right, and temperatures within 50 K, better than guessing their median and 75% in order). So did an earlier version, whose cases guided its changes. It ran at its own doses, on flat faces, and is fitted to no case, but wasn't built blind to any. Growth counted, self-limited or not, at any temperature that the paper tried, unless one foreign solid stayed favoured. The figures are rev-vdW-DF2's. Its new cases are too few for a pass. Of 6 processes that grew the metal, it grew it in 3, but all of those are just old cases with one more dose. In 6 that grew an oxide or a nitride, it grew no metal, but nothing else either. For 7 precursors, its temperatures of decomposition were a mean 219 K from the published ones (42% of the absolute temperature; +162 K with its sign), or 120 K (23%; +40 K) if their carbon can become graphite, against 85 K for guessing their median. Many of the published ones are only upper bounds, and one is disputed. On the old cases, which are no test of the changes, it grew the metal in 19 of the 24 that did (RPBE in 4, and rev-vdW-DF2 in 2 if every adsorbate crowds every other), and wrongly in 3 of the 11 that didn't. It was off by 78 K (16%; +58 K) in 18 lowest reported temperatures of growth, against 47 K for guessing, and by 267 K (50%; +255 K) in 8 of decomposition, or 126 K (24%; +37 K) with graphite, against 86 K. Temperatures outside 50 to 650 °C count as those ends, and without graphite 9 of the 15 precursors didn't decompose below 650 °C. Most of the processes that grew the metal burn the ligands of Ru, Rh or Ir, and none confirms the model's growth from a chloride, or of a silicide or an aluminide. The model also missed our pass mark on published processes for Co, Cu, Ni, Pt, W and four nitrides, with no silicide or aluminide among them. They were listed beforehand, but the model was then changed after runs on closely related cycles, and a few weren't calculated. In rev-vdW-DF2 it grew the metal in 13 of 15 that did (7 if every adsorbate crowds every other, and 4 in RPBE), though two of those were only a Cu precursor's own decomposition. The count stayed at 13 until more of nitrogen's steps were added, which made it 14, but that came after these results had been seen, so the gain is no test. It grew the metal in just 2 of 12 more that had been set aside as poorer tests. It grew a conducting nitride in 2 of 10 that did, and only from 450 °C. Of 28 that gave an oxide, another nitride or nothing, it wrongly grew the conductor in 11 (4 with that crowding), and nothing in 14. With O₂ or O₃ as the only co-reactant, all 12 processes of Co, Cu, Ni and W really gave oxides, but it gave the metal in 7. It was off by a mean 122 K (23% of the absolute temperature; +89 K with its sign) in 11 lowest reported temperatures of growth, most of all on the nitrides, against 79 K for guessing their median. In 11 temperatures of decomposition, many only bounds and none on Cu or Ni, it was off by 264 K (51%; +264 K), or 135 K (26%; +84 K) with graphite, against 66 K. Those figures count as 650 °C the 2 that didn't grow below that, and the 7 that didn't decompose (1 with graphite)."], "members": [{"member": "C49-TiSi₂(021)", "note": "None up to 923 K in RPBE. Perhaps lower in rev-vdW-DF2, r²SCAN+rVV10 and optB88-vdW. Any metal from the precursor by itself grows at this compound face's rates, though it would soon cover the face, so such growth may be false. The precursor's carbon has no sink in the model's main runs, so any that stays shuts the face, and limits the growth by assumption. A lack of deposition by the precursor alone, or a window's upper end, is therefore no sign that it's stable. In the other limit, if its carbon can also become graphite with no barrier, which may be too easy, the precursor alone first goes on depositing at 175 °C in rev-vdW-DF2. Only bare C atoms and chains become graphite, so any other fragments can jam the face, and delay that by over 100 K.", "rev-vdW-DF2": 323.0, "r²SCAN+rVV10": 323.0, "optB88-vdW": 323.0}, {"member": "C54-TiSi₂(111)", "note": "None up to 923 K in RPBE. With shared crowding, 398 K. Any metal from the precursor by itself grows at this compound face's rates, though it would soon cover the face, so such growth may be false. The precursor's carbon has no sink in the model's main runs, so any that stays shuts the face, and limits the growth by assumption. A lack of deposition by the precursor alone, or a window's upper end, is therefore no sign that it's stable. In the other limit, if its carbon can also become graphite with no barrier, which may be too easy, the precursor alone first goes on depositing at 225 °C in rev-vdW-DF2. Only bare C atoms and chains become graphite, so any other fragments can jam the face, and delay that by over 100 K.", "rev-vdW-DF2": 373.0, "r²SCAN+rVV10": 423.0, "optB88-vdW": 423.0}, {"member": "C54-TiSi₂(131)", "note": "Perhaps lower in rev-vdW-DF2, r²SCAN+rVV10, optB88-vdW and RPBE. Any metal from the precursor by itself grows at this compound face's rates, though it would soon cover the face, so such growth may be false. The precursor's carbon has no sink in the model's main runs, so any that stays shuts the face, and limits the growth by assumption. A lack of deposition by the precursor alone, or a window's upper end, is therefore no sign that it's stable. In the other limit, if its carbon can also become graphite with no barrier, which may be too easy, the precursor alone first goes on depositing at 500 °C in rev-vdW-DF2. Only bare C atoms and chains become graphite, so any other fragments can jam the face, and delay that by over 100 K.", "rev-vdW-DF2": 323.0, "r²SCAN+rVV10": 323.0, "optB88-vdW": 323.0, "RPBE": 323.0}, {"member": "Ti₅Si₃(0001)", "note": "Perhaps lower in rev-vdW-DF2, r²SCAN+rVV10, optB88-vdW and RPBE. Any metal from the precursor by itself grows at this compound face's rates, though it would soon cover the face, so such growth may be false. The precursor's carbon has no sink in the model's main runs, so any that stays shuts the face, and limits the growth by assumption. A lack of deposition by the precursor alone, or a window's upper end, is therefore no sign that it's stable. In the other limit, if its carbon can also become graphite with no barrier, which may be too easy, the precursor alone first goes on depositing at 300 °C in rev-vdW-DF2. Only bare C atoms and chains become graphite, so any other fragments can jam the face, and delay that by over 100 K. Near or below the simulated amounts of C*, DFT's layers rebuild the face or react, so their saturation is unsure, and a real face may go on reacting.", "rev-vdW-DF2": 323.0, "r²SCAN+rVV10": 323.0, "optB88-vdW": 323.0, "RPBE": 323.0}], "agreement": {"margin": 25.0, "all methods but RPBE": {"on_each_member's_sign": {"agree": 4, "disagree": 0}, "on_each_pair's_order": {"agree": 3, "disagree": 0, "too_close_to_tell": 3}}, "all methods": {"on_each_member's_sign": {"agree": 4, "disagree": 0}, "on_each_pair's_order": {"agree": 3, "disagree": 0, "too_close_to_tell": 3}}, "r²SCAN+rVV10 against rev-vdW-DF2": {"on_each_member's_sign": {"agree": 4, "disagree": 0}, "on_each_pair's_order": {"agree": 3, "disagree": 0, "too_close_to_tell": 3}, "mean_difference": 12.5, "mean_absolute_difference_as_percent_of_the_mean_size": 3.7, "mean_absolute_difference_in_changes_between_members_as_percent_of_their_mean_size": null}, "optB88-vdW against rev-vdW-DF2": {"on_each_member's_sign": {"agree": 4, "disagree": 0}, "on_each_pair's_order": {"agree": 3, "disagree": 0, "too_close_to_tell": 3}, "mean_difference": 12.5, "mean_absolute_difference_as_percent_of_the_mean_size": 3.7, "mean_absolute_difference_in_changes_between_members_as_percent_of_their_mean_size": null}, "RPBE against rev-vdW-DF2": {"on_each_member's_sign": {"agree": 2, "disagree": 0}, "on_each_pair's_order": {"agree": 0, "disagree": 0, "too_close_to_tell": 1}, "mean_difference": 0.0, "mean_absolute_difference_as_percent_of_the_mean_size": 0.0, "mean_absolute_difference_in_changes_between_members_as_percent_of_their_mean_size": null}}}, {"quantity": "the lowest temperature at which the precursor by itself goes on depositing if its carbon can also become graphite with no barrier, in K", "methods_and_checks": ["Our own mean-field simulations of thermal ALD on one face of the film, every 25 °C from 50 to 650 °C, with rate constants from plane-wave DFT: rev-vdW-DF2's structures and vibrations, and each functional's single points. Doses are 10 Pa of the precursor for 2 s and 100 Pa of each co-reactant for 10 s. optB88-vdW is close kin to rev-vdW-DF2, and RPBE has no dispersion, which can give a molecule a false barrier to landing. The model has only the film's own surface and buries free carbon only where a quantity says so, so it can miss the decomposition that ends a real window. It assumes that by-products never return, so that an uphill cycle can run, that a dose of Si or B limits itself, and that just one layer of a compound film can react in a cycle, and mixes freely. It also assumes that H and a co-reactant's own species don't crowd the precursor's, though in DFT's layers they do. Many windows rest on that, so a note gives rev-vdW-DF2's value with shared crowding where it differs. Each cycle has its own list of steps, whose choice can change a carbon-bearing precursor's growth hundreds of times, and decide whether there is any. A full layer can jam, since a step's products need their whole size in it, which can give a false lack of growth. Growth can be very sensitive to those sizes: making one residue 7% smaller cut one cycle's a hundredfold, and giving fragments that differ only in H their own sizes, in place of one, moved some onsets by over 200 K, in several functionals alike. Growth counts as the film's where it's near its composition, the precursor doesn't go on depositing with its residues, and no one foreign solid stays favoured, with over one atom a nm² of its foreign elements on the face, through all the doses (in unlimited growth, the precursor's) of the last cycle, or of most of the last ones where they swing. One usually is after some dose, so a real film may be impure. Growth doesn't count as self-limited where a longer dose of the precursor, or of a co-reactant with Al or Zn, was found to raise the deposit steeply, to several layers. All four functionals put every checked deposition from a halide, a carbonyl or RuO4 too far uphill, by about half of its enthalpy's mean size, so a lack of growth, or etching, may be false even where they agree. This model missed our pass mark against published processes (70% of each outcome right, and temperatures within 50 K, better than guessing their median and 75% in order). So did an earlier version, whose cases guided its changes. It ran at its own doses, on flat faces, and is fitted to no case, but wasn't built blind to any. Growth counted, self-limited or not, at any temperature that the paper tried, unless one foreign solid stayed favoured. The figures are rev-vdW-DF2's. Its new cases are too few for a pass. Of 6 processes that grew the metal, it grew it in 3, but all of those are just old cases with one more dose. In 6 that grew an oxide or a nitride, it grew no metal, but nothing else either. For 7 precursors, its temperatures of decomposition were a mean 219 K from the published ones (42% of the absolute temperature; +162 K with its sign), or 120 K (23%; +40 K) if their carbon can become graphite, against 85 K for guessing their median. Many of the published ones are only upper bounds, and one is disputed. On the old cases, which are no test of the changes, it grew the metal in 19 of the 24 that did (RPBE in 4, and rev-vdW-DF2 in 2 if every adsorbate crowds every other), and wrongly in 3 of the 11 that didn't. It was off by 78 K (16%; +58 K) in 18 lowest reported temperatures of growth, against 47 K for guessing, and by 267 K (50%; +255 K) in 8 of decomposition, or 126 K (24%; +37 K) with graphite, against 86 K. Temperatures outside 50 to 650 °C count as those ends, and without graphite 9 of the 15 precursors didn't decompose below 650 °C. Most of the processes that grew the metal burn the ligands of Ru, Rh or Ir, and none confirms the model's growth from a chloride, or of a silicide or an aluminide. The model also missed our pass mark on published processes for Co, Cu, Ni, Pt, W and four nitrides, with no silicide or aluminide among them. They were listed beforehand, but the model was then changed after runs on closely related cycles, and a few weren't calculated. In rev-vdW-DF2 it grew the metal in 13 of 15 that did (7 if every adsorbate crowds every other, and 4 in RPBE), though two of those were only a Cu precursor's own decomposition. The count stayed at 13 until more of nitrogen's steps were added, which made it 14, but that came after these results had been seen, so the gain is no test. It grew the metal in just 2 of 12 more that had been set aside as poorer tests. It grew a conducting nitride in 2 of 10 that did, and only from 450 °C. Of 28 that gave an oxide, another nitride or nothing, it wrongly grew the conductor in 11 (4 with that crowding), and nothing in 14. With O₂ or O₃ as the only co-reactant, all 12 processes of Co, Cu, Ni and W really gave oxides, but it gave the metal in 7. It was off by a mean 122 K (23% of the absolute temperature; +89 K with its sign) in 11 lowest reported temperatures of growth, most of all on the nitrides, against 79 K for guessing their median. In 11 temperatures of decomposition, many only bounds and none on Cu or Ni, it was off by 264 K (51%; +264 K), or 135 K (26%; +84 K) with graphite, against 66 K. Those figures count as 650 °C the 2 that didn't grow below that, and the 7 that didn't decompose (1 with graphite)."], "members": [{"member": "C49-TiSi₂(021)", "note": "No temperature can be given in RPBE. With shared crowding, 798 K. Any metal from the precursor by itself grows at this compound face's rates, though it would soon cover the face, so such growth may be false. The precursor's carbon has no sink in the model's main runs, so any that stays shuts the face, and limits the growth by assumption. A lack of deposition by the precursor alone, or a window's upper end, is therefore no sign that it's stable. In the other limit, if its carbon can also become graphite with no barrier, which may be too easy, the precursor alone first goes on depositing at 175 °C in rev-vdW-DF2. Only bare C atoms and chains become graphite, so any other fragments can jam the face, and delay that by over 100 K.", "rev-vdW-DF2": 448.0, "r²SCAN+rVV10": 548.0, "optB88-vdW": 523.0}, {"member": "C54-TiSi₂(111)", "note": "No temperature can be given in RPBE. Any metal from the precursor by itself grows at this compound face's rates, though it would soon cover the face, so such growth may be false. The precursor's carbon has no sink in the model's main runs, so any that stays shuts the face, and limits the growth by assumption. A lack of deposition by the precursor alone, or a window's upper end, is therefore no sign that it's stable. In the other limit, if its carbon can also become graphite with no barrier, which may be too easy, the precursor alone first goes on depositing at 225 °C in rev-vdW-DF2. Only bare C atoms and chains become graphite, so any other fragments can jam the face, and delay that by over 100 K.", "rev-vdW-DF2": 498.0, "r²SCAN+rVV10": 523.0, "optB88-vdW": 498.0}, {"member": "C54-TiSi₂(131)", "note": "No temperature can be given in RPBE. With shared crowding, 823 K. Any metal from the precursor by itself grows at this compound face's rates, though it would soon cover the face, so such growth may be false. The precursor's carbon has no sink in the model's main runs, so any that stays shuts the face, and limits the growth by assumption. A lack of deposition by the precursor alone, or a window's upper end, is therefore no sign that it's stable. In the other limit, if its carbon can also become graphite with no barrier, which may be too easy, the precursor alone first goes on depositing at 500 °C in rev-vdW-DF2. Only bare C atoms and chains become graphite, so any other fragments can jam the face, and delay that by over 100 K.", "rev-vdW-DF2": 773.0, "r²SCAN+rVV10": 773.0, "optB88-vdW": 823.0}, {"member": "Ti₅Si₃(0001)", "note": "With shared crowding, 598 K. Any metal from the precursor by itself grows at this compound face's rates, though it would soon cover the face, so such growth may be false. The precursor's carbon has no sink in the model's main runs, so any that stays shuts the face, and limits the growth by assumption. A lack of deposition by the precursor alone, or a window's upper end, is therefore no sign that it's stable. In the other limit, if its carbon can also become graphite with no barrier, which may be too easy, the precursor alone first goes on depositing at 300 °C in rev-vdW-DF2. Only bare C atoms and chains become graphite, so any other fragments can jam the face, and delay that by over 100 K. Near or below the simulated amounts of C*, DFT's layers rebuild the face or react, so their saturation is unsure, and a real face may go on reacting.", "rev-vdW-DF2": 573.0, "r²SCAN+rVV10": 623.0, "optB88-vdW": 598.0, "RPBE": 673.0}], "agreement": {"margin": 25.0, "all methods but RPBE": {"on_each_member's_sign": {"agree": 4, "disagree": 0}, "on_each_pair's_order": {"agree": 5, "disagree": 0, "too_close_to_tell": 1}}, "all methods": {"on_each_member's_sign": {"agree": 4, "disagree": 0}, "on_each_pair's_order": {"agree": 5, "disagree": 0, "too_close_to_tell": 1}}, "r²SCAN+rVV10 against rev-vdW-DF2": {"on_each_member's_sign": {"agree": 4, "disagree": 0}, "on_each_pair's_order": {"agree": 5, "disagree": 0, "too_close_to_tell": 1}, "mean_difference": 43.8, "mean_absolute_difference_as_percent_of_the_mean_size": 7.6, "mean_absolute_difference_in_changes_between_members_as_percent_of_their_mean_size": 31.0}, "optB88-vdW against rev-vdW-DF2": {"on_each_member's_sign": {"agree": 4, "disagree": 0}, "on_each_pair's_order": {"agree": 5, "disagree": 0, "too_close_to_tell": 1}, "mean_difference": 37.5, "mean_absolute_difference_as_percent_of_the_mean_size": 6.5, "mean_absolute_difference_in_changes_between_members_as_percent_of_their_mean_size": 23.8}}}, {"quantity": "the width of the film's window of self-limited growth up to 400 °C, in K (25 for each temperature in it)", "methods_and_checks": ["Our own mean-field simulations of thermal ALD on one face of the film, every 25 °C from 50 to 650 °C, with rate constants from plane-wave DFT: rev-vdW-DF2's structures and vibrations, and each functional's single points. Doses are 10 Pa of the precursor for 2 s and 100 Pa of each co-reactant for 10 s. optB88-vdW is close kin to rev-vdW-DF2, and RPBE has no dispersion, which can give a molecule a false barrier to landing. The model has only the film's own surface and buries free carbon only where a quantity says so, so it can miss the decomposition that ends a real window. It assumes that by-products never return, so that an uphill cycle can run, that a dose of Si or B limits itself, and that just one layer of a compound film can react in a cycle, and mixes freely. It also assumes that H and a co-reactant's own species don't crowd the precursor's, though in DFT's layers they do. Many windows rest on that, so a note gives rev-vdW-DF2's value with shared crowding where it differs. Each cycle has its own list of steps, whose choice can change a carbon-bearing precursor's growth hundreds of times, and decide whether there is any. A full layer can jam, since a step's products need their whole size in it, which can give a false lack of growth. Growth can be very sensitive to those sizes: making one residue 7% smaller cut one cycle's a hundredfold, and giving fragments that differ only in H their own sizes, in place of one, moved some onsets by over 200 K, in several functionals alike. Growth counts as the film's where it's near its composition, the precursor doesn't go on depositing with its residues, and no one foreign solid stays favoured, with over one atom a nm² of its foreign elements on the face, through all the doses (in unlimited growth, the precursor's) of the last cycle, or of most of the last ones where they swing. One usually is after some dose, so a real film may be impure. Growth doesn't count as self-limited where a longer dose of the precursor, or of a co-reactant with Al or Zn, was found to raise the deposit steeply, to several layers. All four functionals put every checked deposition from a halide, a carbonyl or RuO4 too far uphill, by about half of its enthalpy's mean size, so a lack of growth, or etching, may be false even where they agree. This model missed our pass mark against published processes (70% of each outcome right, and temperatures within 50 K, better than guessing their median and 75% in order). So did an earlier version, whose cases guided its changes. It ran at its own doses, on flat faces, and is fitted to no case, but wasn't built blind to any. Growth counted, self-limited or not, at any temperature that the paper tried, unless one foreign solid stayed favoured. The figures are rev-vdW-DF2's. Its new cases are too few for a pass. Of 6 processes that grew the metal, it grew it in 3, but all of those are just old cases with one more dose. In 6 that grew an oxide or a nitride, it grew no metal, but nothing else either. For 7 precursors, its temperatures of decomposition were a mean 219 K from the published ones (42% of the absolute temperature; +162 K with its sign), or 120 K (23%; +40 K) if their carbon can become graphite, against 85 K for guessing their median. Many of the published ones are only upper bounds, and one is disputed. On the old cases, which are no test of the changes, it grew the metal in 19 of the 24 that did (RPBE in 4, and rev-vdW-DF2 in 2 if every adsorbate crowds every other), and wrongly in 3 of the 11 that didn't. It was off by 78 K (16%; +58 K) in 18 lowest reported temperatures of growth, against 47 K for guessing, and by 267 K (50%; +255 K) in 8 of decomposition, or 126 K (24%; +37 K) with graphite, against 86 K. Temperatures outside 50 to 650 °C count as those ends, and without graphite 9 of the 15 precursors didn't decompose below 650 °C. Most of the processes that grew the metal burn the ligands of Ru, Rh or Ir, and none confirms the model's growth from a chloride, or of a silicide or an aluminide. The model also missed our pass mark on published processes for Co, Cu, Ni, Pt, W and four nitrides, with no silicide or aluminide among them. They were listed beforehand, but the model was then changed after runs on closely related cycles, and a few weren't calculated. In rev-vdW-DF2 it grew the metal in 13 of 15 that did (7 if every adsorbate crowds every other, and 4 in RPBE), though two of those were only a Cu precursor's own decomposition. The count stayed at 13 until more of nitrogen's steps were added, which made it 14, but that came after these results had been seen, so the gain is no test. It grew the metal in just 2 of 12 more that had been set aside as poorer tests. It grew a conducting nitride in 2 of 10 that did, and only from 450 °C. Of 28 that gave an oxide, another nitride or nothing, it wrongly grew the conductor in 11 (4 with that crowding), and nothing in 14. With O₂ or O₃ as the only co-reactant, all 12 processes of Co, Cu, Ni and W really gave oxides, but it gave the metal in 7. It was off by a mean 122 K (23% of the absolute temperature; +89 K with its sign) in 11 lowest reported temperatures of growth, most of all on the nitrides, against 79 K for guessing their median. In 11 temperatures of decomposition, many only bounds and none on Cu or Ni, it was off by 264 K (51%; +264 K), or 135 K (26%; +84 K) with graphite, against 66 K. Those figures count as 650 °C the 2 that didn't grow below that, and the 7 that didn't decompose (1 with graphite)."], "members": [{"member": "C49-TiSi₂(021)", "note": "Any metal from the precursor by itself grows at this compound face's rates, though it would soon cover the face, so such growth may be false. The precursor's carbon has no sink in the model's main runs, so any that stays shuts the face, and limits the growth by assumption. A lack of deposition by the precursor alone, or a window's upper end, is therefore no sign that it's stable. In the other limit, if its carbon can also become graphite with no barrier, which may be too easy, the precursor alone first goes on depositing at 175 °C in rev-vdW-DF2. Only bare C atoms and chains become graphite, so any other fragments can jam the face, and delay that by over 100 K.", "rev-vdW-DF2": 0.0, "r²SCAN+rVV10": 0.0, "optB88-vdW": 0.0, "RPBE": 0.0}, {"member": "C54-TiSi₂(111)", "note": "Any metal from the precursor by itself grows at this compound face's rates, though it would soon cover the face, so such growth may be false. The precursor's carbon has no sink in the model's main runs, so any that stays shuts the face, and limits the growth by assumption. A lack of deposition by the precursor alone, or a window's upper end, is therefore no sign that it's stable. In the other limit, if its carbon can also become graphite with no barrier, which may be too easy, the precursor alone first goes on depositing at 225 °C in rev-vdW-DF2. Only bare C atoms and chains become graphite, so any other fragments can jam the face, and delay that by over 100 K. Near or below the simulated amounts of Si*, DFT's layers rebuild the face or react, so their saturation is unsure, and a real face may go on reacting.", "rev-vdW-DF2": 0.0, "r²SCAN+rVV10": 0.0, "optB88-vdW": 0.0, "RPBE": 0.0}, {"member": "C54-TiSi₂(131)", "note": "Any metal from the precursor by itself grows at this compound face's rates, though it would soon cover the face, so such growth may be false. The precursor's carbon has no sink in the model's main runs, so any that stays shuts the face, and limits the growth by assumption. A lack of deposition by the precursor alone, or a window's upper end, is therefore no sign that it's stable. In the other limit, if its carbon can also become graphite with no barrier, which may be too easy, the precursor alone first goes on depositing at 500 °C in rev-vdW-DF2. Only bare C atoms and chains become graphite, so any other fragments can jam the face, and delay that by over 100 K. Near or below the simulated amounts of Si*, DFT's layers rebuild the face or react, so their saturation is unsure, and a real face may go on reacting.", "rev-vdW-DF2": 0.0, "r²SCAN+rVV10": 0.0, "optB88-vdW": 0.0, "RPBE": 0.0}, {"member": "Ti₅Si₃(0001)", "note": "Any metal from the precursor by itself grows at this compound face's rates, though it would soon cover the face, so such growth may be false. The precursor's carbon has no sink in the model's main runs, so any that stays shuts the face, and limits the growth by assumption. A lack of deposition by the precursor alone, or a window's upper end, is therefore no sign that it's stable. In the other limit, if its carbon can also become graphite with no barrier, which may be too easy, the precursor alone first goes on depositing at 300 °C in rev-vdW-DF2. Only bare C atoms and chains become graphite, so any other fragments can jam the face, and delay that by over 100 K. Near or below the simulated amounts of C*, DFT's layers rebuild the face or react, so their saturation is unsure, and a real face may go on reacting.", "rev-vdW-DF2": 0.0, "r²SCAN+rVV10": 0.0, "optB88-vdW": 0.0, "RPBE": 0.0}], "agreement": {"margin": 25.0, "all methods but RPBE": {"on_each_member's_sign": {"agree": 0, "disagree": 0, "too_close_to_tell": 4}, "on_each_pair's_order": {"agree": 0, "disagree": 0, "too_close_to_tell": 6}}, "all methods": {"on_each_member's_sign": {"agree": 0, "disagree": 0, "too_close_to_tell": 4}, "on_each_pair's_order": {"agree": 0, "disagree": 0, "too_close_to_tell": 6}}, "r²SCAN+rVV10 against rev-vdW-DF2": {"on_each_member's_sign": {"agree": 0, "disagree": 0, "too_close_to_tell": 4}, "on_each_pair's_order": {"agree": 0, "disagree": 0, "too_close_to_tell": 6}, "mean_difference": 0.0, "mean_absolute_difference_as_percent_of_the_mean_size": null, "mean_absolute_difference_in_changes_between_members_as_percent_of_their_mean_size": null}, "optB88-vdW against rev-vdW-DF2": {"on_each_member's_sign": {"agree": 0, "disagree": 0, "too_close_to_tell": 4}, "on_each_pair's_order": {"agree": 0, "disagree": 0, "too_close_to_tell": 6}, "mean_difference": 0.0, "mean_absolute_difference_as_percent_of_the_mean_size": null, "mean_absolute_difference_in_changes_between_members_as_percent_of_their_mean_size": null}, "RPBE against rev-vdW-DF2": {"on_each_member's_sign": {"agree": 0, "disagree": 0, "too_close_to_tell": 4}, "on_each_pair's_order": {"agree": 0, "disagree": 0, "too_close_to_tell": 6}, "mean_difference": 0.0, "mean_absolute_difference_as_percent_of_the_mean_size": null, "mean_absolute_difference_in_changes_between_members_as_percent_of_their_mean_size": null}}}]}